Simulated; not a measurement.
{"formula": "Tl2TeAt4", "space_group": "I4/mmm", "property": "relaxed structure and formation energy", "method": {"name": "r²SCAN+rVV10", "program": "our DFT code", "known_error": "On compounds with a large volume per atom in our tests, it missed measured formation enthalpies by 0.06 eV per atom and volumes by 1.7% on average."}, "notes": ["A learned potential took the relaxation's first steps, and DFT finished it. No distortion of lower symmetry was looked for, except any that an order of spins or orbitals brings, so the crystal may be unstable against one.", "The values with spin–orbit coupling rest on a further run, with no atom moved. All the others leave it out. In our tests on six compounds, our DFT code and VASP differed by 0.01 eV per atom on average in the coupling's effect on the formation energy.", "The hull is built from a list of measured and predicted phases of these elements, in the same method. Most of those were relaxed by a learned potential and then loosely by DFT, which in a few left the potential's cell as it was.", "Our list of phases has no other structure of this formula, so none was compared.", "Nearly all the compounds of At from which the hull is built are copies of like elements' compounds, so a missing competing phase is likelier than usual.", "Spin–orbit coupling, left out unless a result names it, is strong in At. In our r²SCAN tests it raised four astatides' formation energies by 0.2 eV per At atom, lowered KAtF₄'s by as much, and narrowed the astatides' gaps by up to 0.9 eV.", "Astatine has no stable isotope, so this crystal is radioactive.", "Without spin–orbit coupling, a narrow gap in r²SCAN+rVV10 of a compound of Sb, Te, Hg or Tl can be too wide as well as too narrow.", "With spin–orbit coupling a gap in r²SCAN+rVV10 is usually too narrow, so it needn't be nearer the real one than the gap without."], "values": {"formation_energy_eV_per_atom": -0.308, "energy_above_hull_meV_per_atom": 49, "band_gap_eV": 0.92, "gap_is_direct": false, "least_direct_gap_eV": 1.19, "density_g_per_cm3": 7.53, "volume_Å3_per_atom": 43.34, "magnetic_order": "none", "formation_energy_with_spin_orbit_eV_per_atom": -0.213, "band_gap_with_spin_orbit_eV": 0.7, "least_direct_gap_with_spin_orbit_eV": 0.7, "dimensions_of_bonding": 3, "is_polar": false, "nearest_neighbours_Å": {"Te–At": 3.07, "Tl–At": 3.67}, "neighbours": {"Tl": "8 At at 3.67 Å [TlAt₈ cube]", "Te": "4 At at 3.07 Å", "At": "1 Te at 3.07 Å and 4 Tl at 3.67 Å"}, "lowest_mixture_of_other_formulas": [{"formula": "Tl2TeAt6", "space_group": "P2_1/c", "share_of_atoms": 0.643, "formation_energy_eV_per_atom": -0.297, "structure_is_by_analogy": true}, {"formula": "TlAt", "space_group": "Cmcm", "share_of_atoms": 0.286, "formation_energy_eV_per_atom": -0.584, "structure_is_by_analogy": true}, {"formula": "Te", "share_of_atoms": 0.071}], "energy_above_that_mixture_meV_per_atom": 49}, "structure": {"cell": {"a": 8.343, "c": 8.717}, "sites": [["Tl", "4d", 0, 0.5, 0.25], ["Te", "2a", 0, 0, 0], ["At", "8h", 0.2602, 0.2602, 0]], "relaxed_in": "r²SCAN+rVV10", "before_relaxation": {"source": "a guess, made by putting other elements into another crystal's structure, with its cell estimated from like compounds, by learned potentials and a fit to DFT's volumes", "space_group": "I4/mmm", "cell": {"a": 8.577, "c": 8.983}, "sites": [["Tl", "4d", 0, 0.5, 0.25], ["Te", "2a", 0, 0, 0], ["At", "8h", 0.2551, 0.2551, 0]]}}, "notes_on_the_results": {"notes": ["The formation energy is relative to hcp Tl, trigonal Te and solid At₂ (a calculated form, as the solid has never been made).", "The relaxed crystal is itself among the listed phases, one built by analogy with a form of Tl₂TeI₄.", "No moments survive from a start with parallel spins.", "The band gap is indirect, from the zone-boundary point k = (0, 0, 1) to a point near k = (0.51, 0, 0). The least direct gap lies at a point near k = (0.58, 0, 0). Here k is in the reciprocal axes of the conventional cell.", "Spin–orbit coupling changes the gap by at most a third, and on average narrows the direct gaps by under a third of the least one, so the bands are taken not to be inverted by it."]}, "run_times": {"relaxation_and_ground_state": ["The learned potential PET-MAD, first guess at the structure, which DFT may not use (7 atoms): 12 s on 4 vCPUs (AMD EPYC).", "Our DFT code, r²SCAN+rVV10 single point, 2 runs (7 atoms, 3×3×3 k-mesh): 16 s and 54 s (spin-polarised) on 4 vCPUs (Intel Xeon).", "Our DFT code, r²SCAN+rVV10 relaxation (7 atoms, 3×3×3 k-mesh, 20 steps): 4.0 min on 4 vCPUs (Intel Xeon).", "Our DFT code, r²SCAN+rVV10 relaxation (7 atoms, 5×5×5 k-mesh, 15 steps): 90 s on 16 vCPUs (Intel Xeon).", "Our DFT code, r²SCAN+rVV10 single point with band energies, 3 runs (7 atoms, 3×3×3 k-mesh): from 19 s (bands at 15 k-points) to 35 s (bands at 39 k-points) on 4 vCPUs (Intel Xeon), summing to 74 s.", "Our DFT code, r²SCAN+rVV10+SOC single point with band energies, 2 runs (7 atoms, 3×3×3 k-mesh): 44 s (bands at 10 k-points) and 2.6 min (with a search for the band edges over many further k-points) on 16 vCPUs (Intel Xeon).", "Together these used 1.7 vCPU-hours."]}}